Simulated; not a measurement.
{"formula": "Pd2AuO4", "space_group": "I4_1/a", "property": "orbital make-up of the electronic states", "method": {"name": "r²SCAN, with Löwdin's projections of the states", "program": "our DFT code", "known_error": "In our tests on 61 crystals, our DFT code and VASP agreed within 0.05 eV on a centre and 1 point on a share nine times in ten, but another choice of orbitals often changes a share by 10 to 60% of itself, and typically moves a centre by 0.1 eV, or by 0.3 for an early metal's d and 0.7 for a metal's p."}, "notes": ["Our DFT code projects the states on free atoms' orbitals, made orthogonal by Löwdin's method, and our own script averages over energy, so counts and shares are approximate.", "A shell's centre is the mean energy of the middle 80% of its filled states, over all its element's atoms, and its marks are the means around their 10% and 90% points. Its count includes its share of the bonds, so a formally empty shell has one too.", "What a shell has below the lowest energy that is counted, as in the 2s bands of N, O and F, is left out, so its count can be short.", "Energies are from the Fermi level, and states are counted down to −12 eV. A shell may have gaps between its marks, so its centre is a mean and needn't be a level. Weight in a distant band can pull a mark far out, and the centre too.", "Densities of states are of both spins, and are converged to about 5%, except beside narrow peaks and in dips. Those at the Fermi level are averaged over about 0.1 eV, so beside a steep edge they take in its tail.", "The rest of the states lies in shells that aren't named, such as most elements' outer s, or in no orbital, as between the atoms. Most metals' empty p shells aren't projected on, so their neighbours' counts and shares take in part of that weight.", "These states are calculated without spin–orbit coupling, which would split Au 5d."], "structure": {"origin_choice": 2, "cell": {"a": 5.517, "c": 11.119}, "sites": [["Pd", "8c", 0, 0, 0], ["Au", "4b", 0, 0.25, 0.625], ["O", "16f", 0.2062, 0.0408, 0.8555]], "relaxed_in": "r²SCAN", "starting_structure": "a guess, made by putting other elements into another crystal's structure, and relaxing or resizing it with learned potentials"}, "values": {"filled_shells": {"Pd 4d": {"electrons_per_atom": 8.3, "centre_eV": -3.04, "lower_mark_eV": -6.3, "upper_mark_eV": -0.8}, "Au 5d": {"electrons_per_atom": 8.8, "centre_eV": -3.94, "lower_mark_eV": -7.0, "upper_mark_eV": -1.4}, "O 2p": {"electrons_per_atom": 4.9, "centre_eV": -3.88, "lower_mark_eV": -6.9, "upper_mark_eV": -0.7}}, "states_at_the_fermi_level_per_eV_per_atom": 0.18, "mean_states_per_eV_per_atom_in_ranges_from_the_fermi_level": {"−1.5 to 0 eV": 0.88, "−0.3 to 0 eV": 0.5, "0 to 0.3 eV": 0.14, "0 to 1.5 eV": 0.15}, "shares_at_the_fermi_level_percent": {"Pd 4d": 51, "O 2p": 37, "Au 5d": 4, "the rest": 8}, "states_at_the_fermi_level_per_eV_per_atom_of_its_element": {"Pd 4d": 0.32, "Au 5d": 0.054, "O 2p": 0.11}}, "ground_state": {"method": "r²SCAN", "program": "our DFT code", "energy_above_hull_meV_per_atom": 0, "magnetic_order": "none"}, "notes_on_the_results": {"notes": ["Within 1.5 eV of the Fermi level the density of states, per eV and atom and averaged over about 0.1 eV, is highest (1.40) at −1.45 eV. Within 1.5 eV of the Fermi level it is lowest (0.016) at +0.85 eV."]}, "run_times": {"this_property": ["Our DFT code, r²SCAN single point with density of states (14 atoms, 7×7×7 k-mesh, 13×13×13 k-mesh for the density of states): 22 s on 16 vCPUs (AMD EPYC)."]}}